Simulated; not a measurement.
{"property": "local vibrational modes of a defect", "host": "zinc-blende GaAs", "formula": "GaAs", "defect": "Ga on a site of As paired with O on a site of As", "symbol": "Ga_As–O_As", "charge": "+1", "space_group_of_the_host": "F-43m", "series": ["Local modes of O on a site of As paired with another defect, in zinc-blende GaAs", "Local modes of Ga_As–O_As in zinc-blende GaAs, by charge", "Local modes of Ga_As–O_As(+1) across hosts"], "method": "Every value is calculated by DFT, and not measured, in the plane-wave PAW program VASP 6.6.1, and is in the meta-GGA r²SCAN unless it's under another method's name. The cell has 64 sites, on the lattice of r²SCAN in our DFT code, with a shifted 2×2×2 k-mesh, a cutoff of 500 eV and the PAW files As_GW, Ga_d_GW and O_GW_new. Its charge has a uniform background, and its forces no correction for that. Each run began with a rough one in PBEsol, from neutral atoms, whose mismatch in charge can set off a BRMIX warning there. The form and spin that it starts from were the lowest at this charge in HSE06, in a search of many sites, shapes and spins in our DFT code, on an earlier build, in which this charge is stable for some Fermi levels. That leaves out states whose carrier spreads into the host's bands. Such a search misses a lower form in about 4% of cases. r²SCAN relaxed that start, and moved the light atom (O#1) by ±0.02 Å along three axes. The other force constants began as the perfect supercell's in r²SCAN, with guessed springs for new bonds. Those that a local mode needs were then calculated, by further moves along it, until at least 95% of it lay along calculated moves. That analysis is by our own code. To compare methods, r²SCAN, the screened hybrid HSE06 and the GGAs PBEsol and RPBE were each set to relax the defect in a cell of 64 sites with one k-point, and to move it there along the highest of those modes, up to three (only the highest of a degenerate set), allowing for a small change in their shape. All keep that one lattice. Each method's own would change its values. There is no dispersion term, spin–orbit coupling, temperature or zero-point expansion of the lattice.", "lab_check": "For modes of heavier atoms, r²SCAN passed a check against 45 measured lines in semiconductors, with none in an oxide. It found no mode for one. Its harmonic values of the rest were 2.0% off on average and 9% at worst, and its changes between defects in one host were 8% off, with the right sign in 269 of the 270 that were over 3%. HSE06 was about 2% off, and PBEsol and RPBE 3 to 4% too low. Over both H and heavier atoms, 45 isotope shifts were 4.6% off. Most of the measured lines were read in abstracts, reviews and tables, and no mode in a gap of the host's bands was among them.", "known_error": "No larger cell was tried in this host. In silicon, a cell of this size with this k-mesh mostly gave wavenumbers up to 3% lower than one of 216 sites, and another structure for H beside Pt or Ag. Harder PAW files at 950 eV changed 115 defects' modes by 0.5% on average and 7% at most. Moving every atom changed three defects' by at most 0.2%. A mode near a band's edge can count as local in one cell and not in another, and one can be missed if it's weakly localised, above all in a gap, or if it lies mostly on a displaced neighbour. Under 1,000 cm⁻¹ HSE06's values, which come from its forces, are now and then rough. ", "definitions": "A local mode here lies outside the perfect crystal's phonon bands (over 1% above their top, or in a gap and 2.5% clear of them), and has at least 30% of its kinetic energy on the light atoms and their neighbours. The defect's other atoms may have modes of their own, which are given apart, and only where they were calculated and lie over 2% above the bands. The point group is that of the atoms within about 3 Å of the defect, to 0.05 Å. Modes that it makes degenerate are given as one, at their mean, since the cell's shape and its k-points can split them, and can lower the point group too. Wavenumbers are harmonic unless they're called anharmonic, and are for each element's commonest isotope. Whether a mode shows in infrared absorption or Raman scattering isn't calculated. A light atom's force constants and own wavenumbers are with every other atom held, along its three principal axes, and aren't lines of a spectrum. Its quartiles are those of the wavenumbers among which its kinetic energy along that axis is shared once all atoms move. Inside the host's bands these are rough, since they rest mostly on the perfect crystal's force constants, and are no sharp lines. A small v is a vacancy.", "notes": ["In the search another spin lay within about 0.1 eV, so its spin is undecided.", "In r²SCAN an empty level lies only 0.16 eV above a filled one of the same spin, which can soften its modes too much.", "A light atom's bond is 1.1% off that of the search, whose cell had 216 sites, so this cell may be too small for it."], "structure_in_r²SCAN": {"shape": "One Ga lies on a 4-fold site of As, with 4 Ga at 2.41 to 2.55 Å. One O lies 0.52 Å from a 4-fold site of As, with 3 Ga at 1.98 to 2.01 Å. Those two atoms are 3.97 Å apart.", "point_group": "C1", "atoms_Å": {"O#1": "0.000 0.000 0.000", "Ga#2": "1.375 -0.964 1.056", "Ga#3": "-1.071 1.434 0.877", "Ga#4": "-1.074 -0.949 -1.407", "Ga#5": "-2.426 3.134 -0.284"}, "largest_force_left_eV/Å": 0.006}, "electrons_in_r²SCAN": {"net_spin_μB": 0, "least_gap_within_one_spin_at_the_k_point_eV": 0.16, "energies_of_other_net_spins_above_it_unrelaxed_with_64_sites_and_one_k_point_eV": {"2 μB": 0.3}}, "top_of_the_host's_phonon_bands_in_r²SCAN": "285 cm⁻¹, from the force constants of a perfect cell of 216 sites. Those lack the long-range field of the longest longitudinal optical waves, which may lie higher, or in a gap. Without that field a gap among the optical bands can also close, and a mode in it then isn't listed.", "local_modes": [{"r²SCAN_wavenumber_cm⁻¹": 444, "degeneracy": 1, "lies": "56% above the host's phonon bands", "shares_of_its_kinetic_energy": {"O#1": 0.92, "Ga#2": 0.03, "Ga#3": 0.03}, "moves_for_a_longest_of_1": {"O#1": "-0.79 0.54 -0.30", "Ga#2": "0.07 -0.05 0.04", "Ga#3": "0.06 -0.06 -0.01"}, "changes_of_bonds_with_those_moves": {"O#1–Ga#2": 1.06, "O#1–Ga#3": -0.76, "O#1–Ga#4": -0.41}, "direction_of_O#1's_move": "20° from a ⟨110⟩ direction", "isotopes_in_r²SCAN": [{"change": "¹⁸O in place of ¹⁶O at O#1", "wavenumber_cm⁻¹": 420, "shift_cm⁻¹": -23.3}], "by_method_with_64_sites_and_one_k_point_cm⁻¹": {"r²SCAN": 455, "HSE06": 463, "PBEsol": 438, "RPBE": 426}, "methods'_range_as_%_of_their_mean": 8.2}, {"r²SCAN_wavenumber_cm⁻¹": 408, "degeneracy": 1, "lies": "43% above the host's phonon bands", "shares_of_its_kinetic_energy": {"O#1": 0.92, "Ga#4": 0.03, "Ga#3": 0.03}, "moves_for_a_longest_of_1": {"O#1": "0.14 0.62 0.77", "Ga#2": "-0.02 -0.02 -0.05", "Ga#3": "0.02 -0.06 -0.05", "Ga#4": "-0.03 -0.05 -0.06"}, "changes_of_bonds_with_those_moves": {"O#1–Ga#2": -0.23, "O#1–Ga#3": -0.79, "O#1–Ga#4": 0.99}, "direction_of_O#1's_move": "10° from a ⟨110⟩ direction", "isotopes_in_r²SCAN": [{"change": "¹⁸O in place of ¹⁶O at O#1", "wavenumber_cm⁻¹": 386, "shift_cm⁻¹": -21.4}], "by_method_with_64_sites_and_one_k_point_cm⁻¹": {"r²SCAN": 407, "HSE06": 406, "PBEsol": 398, "RPBE": 386}, "methods'_range_as_%_of_their_mean": 5.4}], "light_atoms_in_r²SCAN": [{"atom": "O#1", "neighbours_Å": {"Ga#2": 1.984, "Ga#3": 1.993, "Ga#4": 2.008}, "principal_axes": [{"axis": "0.79 -0.53 0.31", "force_constant_eV/Å²": 10.7, "own_wavenumber_cm⁻¹": 427, "quartiles_cm⁻¹": [440, 440, 440]}, {"axis": "0.12 0.63 0.76", "force_constant_eV/Å²": 9.09, "own_wavenumber_cm⁻¹": 393, "quartiles_cm⁻¹": [410, 410, 410]}, {"axis": "0.60 0.57 -0.57", "force_constant_eV/Å²": 3.6, "own_wavenumber_cm⁻¹": 247, "quartiles_cm⁻¹": [190, 270, 290]}]}], "bonds_by_method_with_64_sites_and_one_k_point_Å": {"mean from O#1 to Ga#2, Ga#3 and Ga#4": {"r²SCAN": 1.995, "HSE06": 1.985, "PBEsol": 1.991, "RPBE": 2.017}}, "host_crystal": {"primitive_cell_Å": ["2.8340 -2.8341 0.0000", "-2.8340 0.0000 -2.8340", "2.8340 2.8341 0.0000"], "supercell_matrices": {"64 sites": [[2, 4, 2], [2, 0, 2], [2, 0, -2]]}}, "run_times": ["r²SCAN relaxation, force constants and local modes, in VASP, in the small cell, on a 2×2×2 k-mesh (64 atoms): 10,727 s on 32 vCPUs (AMD EPYC).", "r²SCAN relaxation and displacements, in VASP, in the small cell (64 atoms): 2,633 s on 16 vCPUs (AMD EPYC).", "HSE06 relaxation and displacements, in VASP, in the small cell (64 atoms): 4,255 s on 32 vCPUs (Intel Xeon).", "PBEsol relaxation and displacements, in VASP, in the small cell (64 atoms): 621 s on 16 vCPUs (AMD EPYC).", "RPBE relaxation and displacements, in VASP, in the small cell (64 atoms): 538 s on 16 vCPUs (AMD EPYC).", "r²SCAN single point at another spin, in VASP, in the small cell (64 atoms): 136 s on 32 vCPUs (Intel Xeon)."]}